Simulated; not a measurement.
{"formula": "Ba3Ag5", "space_group": "Cmcm", "property": "orbital make-up of the electronic states", "method": {"name": "r²SCAN, with Löwdin's projections of the states", "program": "our DFT code", "known_error": "In our tests on 61 crystals, our DFT code and VASP agreed within 0.05 eV on a centre and 1 point on a share nine times in ten, but another choice of orbitals often changes a share by 10 to 60% of itself, and typically moves a centre by 0.1 eV, or by 0.3 for an early metal's d and 0.7 for a metal's p."}, "notes": ["Our DFT code projects the states on free atoms' orbitals, made orthogonal by Löwdin's method, and our own script averages over energy, so counts and shares are approximate.", "A shell's centre is the mean energy of the middle 80% of its filled states, over all its element's atoms, and its marks are the means around their 10% and 90% points. Its count includes its share of the bonds, so a formally empty shell has one too.", "Energies are from the Fermi level, and states are counted down to −12 eV, or −17 for Ba 5p. A shell may have gaps between its marks, so its centre is a mean and needn't be a level. Weight in a distant band can pull a mark far out, and the centre too.", "Densities of states are of both spins, and are converged to about 5%, except beside narrow peaks and in dips. Those at the Fermi level are averaged over about 0.1 eV, so beside a steep edge they take in its tail.", "The empty d shell of Ba is projected on for the shares, and not for the counts.", "The d shell of Ba is wide enough to take in part of the neighbours' states, so its weight at the Fermi level can be too high.", "These states are calculated without spin–orbit coupling, which would split Ba 5p."], "caution": "Some of these results are doubtful; see the notes after them.", "values": {"filled_shells": {"Ba 5p": {"electrons_per_atom": 6.0, "centre_eV": -14.29, "lower_mark_eV": -14.5, "upper_mark_eV": -14.2}, "Ag 4d": {"electrons_per_atom": 9.9, "centre_eV": -4.9, "lower_mark_eV": -5.6, "upper_mark_eV": -4.2}}, "states_at_the_fermi_level_per_eV_per_atom": 0.45, "mean_states_per_eV_per_atom_in_ranges_from_the_fermi_level": {"−1.5 to 0 eV": 0.35, "−0.3 to 0 eV": 0.48, "0 to 0.3 eV": 0.46, "0 to 1.5 eV": 0.84}, "shares_at_the_fermi_level_percent": {"Ba 5d": 56, "Ag 4d": 3, "the rest": 40}, "states_at_the_fermi_level_per_eV_per_atom_of_its_element": {"Ba 5d": 0.67, "Ag 4d": 0.024}}, "structure": {"cell": {"a": 4.827, "b": 12.084, "c": 17.284}, "sites": [["Ba", "4c", 0, 0.1003, 0.25], ["Ba", "8f", 0, 0.3775, 0.0921], ["Ag", "4c", 0, 0.8057, 0.25], ["Ag", "8f", 0, 0.0903, 0.0506], ["Ag", "8f", 0, 0.3276, 0.6125]], "relaxed_in": "r²SCAN", "starting_structure": "a guess, made by putting other elements into another crystal's structure, and relaxing or resizing it with learned potentials"}, "ground_state": {"method": "r²SCAN", "program": "our DFT code", "energy_above_hull_meV_per_atom": 5, "magnetic_order": "none"}, "notes_on_the_results": {"notes": ["Within 1.5 eV of the Fermi level the density of states, per eV and atom and averaged over about 0.1 eV, is highest (1.28) at the upper end of that range. Within 1.5 eV of the Fermi level it is lowest (0.26) at −0.60 eV.", "The rest of the states lies in shells that aren't named, such as most elements' outer s, or in no orbital, as between the atoms. At the Fermi level it is so large that the named shells are a poor description. Most metals' empty p shells aren't projected on, so their neighbours' counts and shares take in part of that weight."]}, "run_times": {"this_property": ["Our DFT code, r²SCAN single point with density of states, 2 runs (16 atoms, 192 k-points, 900-point k-mesh for the density of states): 78 to 81 s each on 16 vCPUs (AMD EPYC).", "Of these, the runs added for the analysis of the shells (methods run: r²SCAN) used 21 vCPU-minutes.", "Of these, the runs added for the analysis of the Fermi level (methods run: r²SCAN) used 22 vCPU-minutes.", "A calculation may also rest on runs that weren't added for it."]}}